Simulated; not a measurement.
{"formula": "Sr2AuSi2", "space_group": "C2/m", "property": "plasma frequency and Fermi velocity", "method": {"name": "r²SCAN", "program": "The DFT code and BoltzTraP2 26.3.1", "known_error": "In our tests on 28 metals, its plasma frequencies missed the measured ones by 13% in the median and were mostly too high, most of all in the magnets Fe and FeSn, at 1.7 and 2.6 times the measured."}, "notes": ["BoltzTraP2 interpolated the bands from 5931 irreducible k-points. The sums over the Fermi surface are at 300 K, without spin–orbit coupling. The plasma frequency is Drude's, unscreened. All electrons are taken to have one mean free path λ, which isn't calculated. Correlations that make electrons heavier are left out."], "caution": "The crystal's structure or ground state is in some doubt; see the notes after the results.", "values": {"plasma_frequency_eV": 2.45, "rms_fermi_velocity_1e5_m_per_s": 3.71, "resistivity_times_mean_free_path_1e-16_ohm_m2": 33.5, "lowest_plasma_frequency_eV": 1.51, "highest_plasma_frequency_eV": 3.34, "resistivity_times_mean_free_path_along_best_axis_1e-16_ohm_m2": 20.1, "resistivity_times_mean_free_path_along_worst_axis_1e-16_ohm_m2": 65.5}, "structure": {"cell": {"a": 11.566, "b": 4.448, "c": 12.009, "beta": 123.55}, "sites": [["Sr", "4i", 0.0647, 0, 0.3475], ["Sr", "4i", 0.2029, 0, 0.0986], ["Au", "4i", 0.2387, 0, 0.6828], ["Si", "4i", 0.3821, 0, 0.4156], ["Si", "4i", 0.5053, 0, 0.1043]], "relaxed_in": "r²SCAN", "starting_structure": "a guess, made by putting other elements into a known structure and scaling its cell"}, "ground_state": {"method": "r²SCAN", "program": "dft", "energy_above_hull_meV_per_atom": 49, "magnetic_order": "none"}, "notes_on_the_results": {"notes": ["The plasma frequency is 3.34 eV along b, 2.12 at 12° from the normal to the bc plane and 1.51 at 12° from c, with a root mean square of 2.45. On their own k-mesh, these sums have 0.43 states per eV and atom at the Fermi level.", "The resistivity times λ is 20.1 × 10⁻¹⁶ Ω m² along b, 40.7 normal to the bc plane and 65.5 along c, with a harmonic mean of 33.5.", "The remaining notes are on the crystal's structure and ground state.", "The crystal's relaxation moved far from the starting structure."]}, "run_times": {"this_property": ["r²SCAN single point with band energies, 12 runs (10 atoms, 200 k-points): from 11 s (bands at 112 k-points) to 34 s (bands at 1,713 k-points) on 16 vCPUs (AMD EPYC), summing to 4.9 min.", "BoltzTraP2, band interpolation and Boltzmann transport, 4 runs (10 atoms, 5 bands): from 2 s (112 irreducible k-points) to 12 s (1,713 irreducible k-points) on 4 vCPUs (AMD EPYC), summing to 22 s.", "BoltzTraP2, band interpolation and Boltzmann transport (10 atoms, 5 bands, 5,931 irreducible k-points): 2.0 min on 32 vCPUs (AMD EPYC).", "Together these used 2.4 vCPU-hours."]}}